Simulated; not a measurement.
{"formula": "Mg4GaSi3", "space_group": "Pmm2", "property": "Bader charges", "method": {"name": "r²SCAN, with Bader's analysis of the density", "program": "our DFT code", "known_error": "In our tests on over 100 crystals, our DFT code's and VASP's mean charges of an element differed by 0.01 e in the median, and by about 0.3 e at most, in perchlorates, where our DFT code's match a calculation with all the electrons."}, "notes": ["Sites are numbered by element in the order of the structure's list, and are given only where an element's atoms differ by 0.05 e or more.", "A Bader charge is not an oxidation state: in a salt it's usually smaller, and in an alloy it also counts how the atoms share the space.", "Our own script averages the atoms' charges, and gives any maximum of the density on a bond between two like atoms of a non-metal or metalloid to those atoms.", "Electrons between the atoms, as in an electride, count as an atom's unless the density has a maximum there."], "structure": {"cell": {"a": 3.797, "b": 4.123, "c": 9.656}, "sites": [["Mg", "1a", 0, 0, 0], ["Mg", "1b", 0, 0.5, 0.5015], ["Mg", "1c", 0.5, 0, 0.2834], ["Mg", "1d", 0.5, 0.5, 0.7795], ["Ga", "1a", 0, 0, 0.7202], ["Si", "1b", 0, 0.5, 0.219], ["Si", "1c", 0.5, 0, 0.5607], ["Si", "1d", 0.5, 0.5, 0.0639]], "relaxed_in": "r²SCAN", "starting_structure": "a guess, made by putting other elements into another crystal's structure, and relaxing or resizing it with learned potentials"}, "values": {"mean_charges_e": {"Mg": 1.58, "Ga": -1.42, "Si": -1.64}, "charges_of_unlike_sites_e": {"Si1": -1.55, "Si2": -1.83, "Si3": -1.54}, "mean_basin_volumes_Å3": {"Mg": 6.7, "Ga": 30.0, "Si": 31.4}}, "ground_state": {"method": "r²SCAN", "program": "our DFT code", "energy_above_hull_meV_per_atom": 109, "magnetic_order": "none"}, "run_times": {"this_property": ["Our DFT code, r²SCAN single point with Bader charges (8 atoms, 616 k-points): 49 s on 4 vCPUs (Intel Xeon)."]}}